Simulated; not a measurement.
{"series": "Wet etching by HF with H₃O⁺, with 3 further water molecules: SiF–NHSiH₃, with F or NHSiH₃ on the centre", "what_changes": "the number of NHSiH₃ groups on the centre", "about": "These values are gathered from the members' own records, and the series may have further members that aren't given here. A pair of members is compared in the methods that have both. The methods disagree on it if two put it in opposite orders, each by more than any stated margin, and it's otherwise too close to tell if one is within that margin. Signs are counted likewise. A percentage is null where the mean size is within the margin. Agreement between methods doesn't show that they're right.", "quantities": [{"quantity": "the free-energy barrier at 25 °C, in kJ/mol, as the largest rise from the separate reactants, their complex or an intermediate", "methods_and_checks": ["Each cluster is a free molecule, whose name gives the bond that breaks after a dash, or as atoms 1 and 2 of its SMILES, and one step's rate isn't a film's etch rate. The functionals' values are def2-TZVPD single points by PySCF 2.15.1, in SMD water unless another continuum is named, on B3LYP-D4's structures, which a learned potential proposed, and with B3LYP-D4's vibrations. Any CCSD(T) is Psi4 1.11's DLPNO, with MP2's correction to the basis limit and ωB97M-V's solvation. The separate reactants are the cluster alone, and the etchant with its waters, each at 1 mol/L but for water, which is pure. Every method's barrier is along the path whose top is the lowest found by ωB97M-V, though it may start from a minimum beside that path, and every method's highest free energy is on that same path, which needn't be the lowest by the other methods. These calculations missed their check against measurements. ωB97M-V's barriers are 13 kJ/mol (17%) off on average for molecules in water, and order 49 of 53 clearly different pairs rightly, but its differences are about as far off as the measured ones are large. Against films' etch rates it's 27 kJ/mol (30%) off for Si, Ge and their compounds, and 44 (54%) too low for metals' oxides. It orders only 24 of 35 clear pairs of films rightly, and wrongly makes nitride faster than silica in dilute HF, and Ge slower than Si in H₂O₂.", "The etchant's parts start together, and the cost of bringing them together from a dilute bath is left out."], "members": [{"member": "SiF₃–NHSiH₃", "note": "Associative. Its zero leaves out the coming together of HF and H₃O⁺ from a dilute bath, whose free energy is +21 kJ/mol by ωB97M-V at 1 mol/L, from three waters round each. Its record lists a doubt.", "ωB97M-V": 54.8, "PBE0-D3(BJ)": 54.5, "r²SCAN-D4": 54.9, "LC-ωPBE-D3(BJ)": 64.4, "CCSD(T)": 43.8, "ωB97M-V in C-PCM": 51.9}, {"member": "Si(NHSiH₃)F₂–NHSiH₃", "note": "Associative. Its zero leaves out the coming together of HF and H₃O⁺ from a dilute bath, whose free energy is +21 kJ/mol by ωB97M-V at 1 mol/L, from three waters round each. Its record lists a doubt.", "ωB97M-V": 53.2, "PBE0-D3(BJ)": 48.3, "r²SCAN-D4": 48.5, "LC-ωPBE-D3(BJ)": 54.7, "ωB97M-V in C-PCM": 59.0}, {"member": "Si(NHSiH₃)₂F–NHSiH₃", "note": "Associative. Its zero leaves out the coming together of HF and H₃O⁺ from a dilute bath, whose free energy is +21 kJ/mol by ωB97M-V at 1 mol/L, from three waters round each. Its record lists a doubt.", "ωB97M-V": 36.3, "PBE0-D3(BJ)": 38.7, "r²SCAN-D4": 35.6, "LC-ωPBE-D3(BJ)": 43.8, "CCSD(T)": 35.9, "ωB97M-V in C-PCM": 37.3}], "agreement": {"margin": 4.0, "all methods": {"on_each_member's_sign": {"agree": 3, "disagree": 0}, "on_each_pair's_order": {"agree": 2, "disagree": 1}}, "PBE0-D3(BJ) against ωB97M-V": {"on_each_member's_sign": {"agree": 3, "disagree": 0}, "on_each_pair's_order": {"agree": 2, "disagree": 0, "too_close_to_tell": 1}, "mean_difference": -0.933, "mean_absolute_difference_as_percent_of_the_mean_size": 5.3, "mean_absolute_difference_in_changes_between_members_as_percent_of_their_mean_size": 39.5}, "r²SCAN-D4 against ωB97M-V": {"on_each_member's_sign": {"agree": 3, "disagree": 0}, "on_each_pair's_order": {"agree": 2, "disagree": 0, "too_close_to_tell": 1}, "mean_difference": -1.77, "mean_absolute_difference_as_percent_of_the_mean_size": 3.8, "mean_absolute_difference_in_changes_between_members_as_percent_of_their_mean_size": 25.9}, "LC-ωPBE-D3(BJ) against ωB97M-V": {"on_each_member's_sign": {"agree": 3, "disagree": 0}, "on_each_pair's_order": {"agree": 2, "disagree": 0, "too_close_to_tell": 1}, "mean_difference": 6.2, "mean_absolute_difference_as_percent_of_the_mean_size": 12.9, "mean_absolute_difference_in_changes_between_members_as_percent_of_their_mean_size": 43.8}, "ωB97M-V in C-PCM against ωB97M-V": {"on_each_member's_sign": {"agree": 3, "disagree": 0}, "on_each_pair's_order": {"agree": 2, "disagree": 0, "too_close_to_tell": 1}, "mean_difference": 1.3, "mean_absolute_difference_as_percent_of_the_mean_size": 6.7, "mean_absolute_difference_in_changes_between_members_as_percent_of_their_mean_size": 47.0}, "CCSD(T) against ωB97M-V": {"on_each_member's_sign": {"agree": 2, "disagree": 0}, "on_each_pair's_order": {"agree": 1, "disagree": 0}, "mean_difference": -5.7, "mean_absolute_difference_as_percent_of_the_mean_size": 12.5, "mean_absolute_difference_in_changes_between_members_as_percent_of_their_mean_size": 57.3}}}, {"quantity": "the path's highest free energy above the separate reactants at 25 °C, in kJ/mol", "methods_and_checks": ["Each cluster is a free molecule, whose name gives the bond that breaks after a dash, or as atoms 1 and 2 of its SMILES, and one step's rate isn't a film's etch rate. The functionals' values are def2-TZVPD single points by PySCF 2.15.1, in SMD water unless another continuum is named, on B3LYP-D4's structures, which a learned potential proposed, and with B3LYP-D4's vibrations. Any CCSD(T) is Psi4 1.11's DLPNO, with MP2's correction to the basis limit and ωB97M-V's solvation. The separate reactants are the cluster alone, and the etchant with its waters, each at 1 mol/L but for water, which is pure. Every method's barrier is along the path whose top is the lowest found by ωB97M-V, though it may start from a minimum beside that path, and every method's highest free energy is on that same path, which needn't be the lowest by the other methods. These calculations missed their check against measurements. ωB97M-V's barriers are 13 kJ/mol (17%) off on average for molecules in water, and order 49 of 53 clearly different pairs rightly, but its differences are about as far off as the measured ones are large. Against films' etch rates it's 27 kJ/mol (30%) off for Si, Ge and their compounds, and 44 (54%) too low for metals' oxides. It orders only 24 of 35 clear pairs of films rightly, and wrongly makes nitride faster than silica in dilute HF, and Ge slower than Si in H₂O₂.", "The etchant's parts start together, and the cost of bringing them together from a dilute bath is left out."], "members": [{"member": "SiF₃–NHSiH₃", "ωB97M-V": 34.1, "PBE0-D3(BJ)": 39.4, "r²SCAN-D4": 31.7, "LC-ωPBE-D3(BJ)": 39.3, "CCSD(T)": 39.2, "ωB97M-V in C-PCM": 51.9}, {"member": "Si(NHSiH₃)F₂–NHSiH₃", "ωB97M-V": 40.6, "PBE0-D3(BJ)": 45.6, "r²SCAN-D4": 38.8, "LC-ωPBE-D3(BJ)": 45.8}, {"member": "Si(NHSiH₃)₂F–NHSiH₃", "ωB97M-V": 30.4, "PBE0-D3(BJ)": 36.0, "r²SCAN-D4": 33.6, "LC-ωPBE-D3(BJ)": 34.7, "CCSD(T)": 32.3, "ωB97M-V in C-PCM": 28.7}]}]}